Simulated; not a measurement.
{"formula": "ScGaS3", "space_group": "Pnma", "property": "band gap", "method": {"name": "HSE06, without phonons or spin–orbit coupling, but for the values that name the coupling", "program": "dft", "known_error": "In our tests on 150 semiconductors to which it gave 1 to 4 eV, HSE06 missed the measured gap by 0.3 eV on average, and was up to about 1 eV too narrow in ionic ones."}, "notes": ["Coordinates of k are in the reciprocal axes of the conventional cell."], "values": {"band_gap_eV": 3.03, "gap_type": "indirect", "valence_top_at": "Γ", "conduction_bottom_at": "zone-boundary point k = (0, 0.5, 0)", "least_direct_gap_eV": 3.13, "least_direct_gap_at": "Γ", "band_gap_with_spin_orbit_eV": 3.02}, "structure": {"cell": {"a": 10.079, "b": 3.709, "c": 12.347}, "sites": [["Sc", "4c", 0.103, 0.25, 0.1149], ["Ga", "4c", 0.2689, 0.25, 0.7997], ["S", "4c", 0.0817, 0.25, 0.9017], ["S", "4c", 0.0995, 0.25, 0.3269], ["S", "4c", 0.2278, 0.25, 0.6181]], "relaxed_in": "r²SCAN", "starting_structure": "a guess, made by putting other elements into another crystal's structure, and relaxing or resizing it with learned potentials"}, "ground_state": {"method": "r²SCAN", "program": "dft", "energy_above_hull_meV_per_atom": 3, "band_gap_eV": 2.29, "magnetic_order": "none"}, "notes_on_the_results": {"notes": ["The gap with spin–orbit coupling is HSE06's, less the 0.01 eV that the coupling takes from the gap in r²SCAN on this structure."]}, "run_times": {"this_property": ["HSE06 single point with band energies (20 atoms, 24 k-points, bands at 4 k-points): 34 s on 16 vCPUs (AMD EPYC).", "r²SCAN+SOC single point with band energies (20 atoms, 20 k-points, with a search for the band edges over many further k-points): 20 s on 16 vCPUs (AMD EPYC).", "Together these used 14 vCPU-minutes.", "Of these, the runs added for a study of the band edges with spin–orbit coupling (methods run: r²SCAN+SOC) used 5.3 vCPU-minutes.", "A calculation may also rest on runs that weren't added for it."]}}